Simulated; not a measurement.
{"property": "how strain changes a point defect's energies", "host": "zinc-blende BN", "formula": "BN", "defect": "Mg on a site of B", "symbol": "Mg_B", "method": "Plane-wave PAW DFT, in a supercell of 256 sites with one k-point away from Γ, Gaussian smearing of 0.01 eV and no symmetry, at 0 K and without vibrations, dispersion or spin–orbit coupling. Each charge starts from its own lowest site, structure and spin, which a search of many sites, rebonded shapes and random moves had found in r²SCAN and HSE06, without strain and with an older build. HSE06 relaxed the atoms to 0.005 eV/Å without strain, and to 0.01 at each strain of the series. DD-r²SCAN, r²SCAN and HSEsol each moved the atoms again, without strain. Each method has its own lattice and elastic constants, and its cutoff's middle is 510 eV in HSE06, 570 eV in DD-r²SCAN, 570 eV in r²SCAN and 570 eV in HSEsol. DD-r²SCAN is a dielectric-dependent global hybrid on r²SCAN, whose 22.4% of exact exchange is the inverse of r²SCAN's optical permittivity. G₀W₀ gives only the slope of the host's gap, on r²SCAN's orbitals and lattice and among 6×6×6 k-points. Each relaxed cell was searched for lower electronic states, with an open shell's net spin held. A strained one starts from the unstrained structure and magnetic order, so another form may come lower under strain. Dipoles come from the stress less the perfect supercell's, averaged over the defect's own symmetry. Charged formation energies have Kumagai and Oba's correction, with r²SCAN's static permittivity and its slope in the strain. Their dipoles take the band edge's own slope, in place of the program's estimated offset.", "known_error": "Against measurements, and as a share of their mean size, HSE06 missed the volumes of 12 dopants in Si, Ge, GaAs and diamond by 20% on average, the pressure shifts of 16 levels in Si, Ge, GaAs and InP by 19%, and the traceless dipoles of 6 defects in Si and diamond by 26%, with every clear sign right. Most of those levels' shifts are largely the band's own. No other host was checked, and so no oxide or nitride.", "definitions": "Strain and stress are positive in tension. The conventional cell's a lies along x and its b in the plane of x and y, and tensors are listed as xx, yy, zz, yz, xz and xy. The elastic dipole is minus the formation energy's slope in the strain, with the atoms' chemical potentials fixed. The relaxation volume is that energy's slope in the pressure, where 1 Å³ is 6.24 meV/GPa. It's the crystal's change of volume at a fixed number of sites. An atom's listed neighbours are only its nearest, and may leave out bonds that are over about a tenth longer. A charged defect's values depend on where its electrons go, and have the Fermi level tied to the valence band's top unless they name the conduction band. Where a strain splits either edge, dipoles and slopes take its mean, while the series takes the highest valence state and the lowest conduction one. Under biaxial strain the crystal is a film on the named plane with a free face, and under uniaxial stress a bar along the named direction with free sides, both by linear elasticity. Slopes are for the printed orientation under each equivalent plane or direction. The series takes at each sign the one that lowers the energy most, as if the defect could turn. Each charge is oriented and turned by itself, so the difference of two charges' printed slopes needn't be a level's.", "notes": ["r²SCAN has no value for the charge 0, since its spin was shared out differently."], "host_crystal": {"space_group": "F-43m", "a_b_c_Å": {"HSE06": [3.596, 3.596, 3.596], "DD-r²SCAN": [3.592, 3.592, 3.592], "r²SCAN": [3.61, 3.61, 3.61], "HSEsol": [3.584, 3.584, 3.584]}, "volume_per_atom_Å3": {"HSE06": 5.81, "DD-r²SCAN": 5.79, "r²SCAN": 5.88, "HSEsol": 5.76}, "bulk_modulus_GPa": {"HSE06": 404, "DD-r²SCAN": 411, "r²SCAN": 390, "HSEsol": 413}, "elastic_constants_in_HSE06_GPa": {"C11": 841, "C12": 186, "C44": 482}, "band_gap_eV": {"HSE06": 5.8, "DD-r²SCAN": 6.7, "r²SCAN": 5.0, "HSEsol": 5.72}, "gap_under_pressure_meV_per_GPa": {"HSE06": 3.3, "DD-r²SCAN": 3.8, "r²SCAN": 3.3, "HSEsol": 3.3, "G₀W₀": 5.0}, "dipole_to_add_per_unit_charge_for_the_conduction_band_in_HSE06_eV": [1.3, 1.3, 1.3, 0.0, 0.0, 0.0]}, "states": [{"charge": 1, "net_spin_μB": 2, "structure_in_HSE06": {"point_group_within_0.04_Å": "mm2", "in_words": "One Mg has 4 N at 1.82 to 1.86 Å, and lies on a site of B, which in the perfect crystal has 4 neighbours at a mean 1.56 Å. The host's other largest moves are N by 0.32 Å and N by 0.32 Å. The largest moments, in μB, are 0.38 on N and 0.38 on N.", "nearest_atoms_Å": ["Mg 0.00 0.00 0.00", "N -1.06 1.05 1.05", "N -1.06 -1.05 -1.05", "N 1.05 1.08 -1.08", "N 1.05 -1.08 1.08"]}, "Bader_charges_and_volumes_in_HSE06": "Mg +1.66 e and 4.0 Å³; the perfect host's B +2.24 e and 1.5 Å³; the perfect host's N -2.24 e and 10.1 Å³", "elastic_dipole_eV": {"HSE06": [23.1, 26.1, 26.1, 2.2, 0.0, 0.0], "DD-r²SCAN": [23.4, 26.5, 26.5, 2.0, 0.0, 0.0], "r²SCAN": [22.8, 25.4, 25.4, 2.3, 0.0, 0.0], "HSEsol": [23.1, 26.2, 26.2, 2.2, 0.0, 0.0]}, "relaxation_volume_Å3": {"HSE06": 10.0, "DD-r²SCAN": 9.9, "r²SCAN": 10.1, "HSEsol": 9.8}, "relaxation_volume_with_the_Fermi_level_at_the_conduction_band_Å3": {"HSE06": 10.5, "DD-r²SCAN": 10.5, "r²SCAN": 10.6, "HSEsol": 10.3}, "slopes_of_the_formation_energy": {"meV_per_%_of_biaxial_strain": {"(0 0 1), (0 1 0)": {"HSE06": -377, "DD-r²SCAN": -385, "r²SCAN": -375, "HSEsol": -374}, "(1 0 0)": {"HSE06": -421, "DD-r²SCAN": -430, "r²SCAN": -412, "HSEsol": -418}}, "meV_per_%_of_strain_under_uniaxial_stress": {"[1 1 0], [1 -1 0], [1 0 -1], [0 1 -1], [1 0 1]": {"HSE06": -191, "DD-r²SCAN": -195, "r²SCAN": -188, "HSEsol": -189}, "[0 1 1]": {"HSE06": -234, "DD-r²SCAN": -237, "r²SCAN": -230, "HSEsol": -234}}}}, {"charge": 0, "net_spin_μB": 1, "structure_in_HSE06": {"point_group_within_0.04_Å": "3m", "in_words": "One Mg has 4 N at 1.81 to 1.87 Å, and lies on a site of B, which in the perfect crystal has 4 neighbours at a mean 1.56 Å. The host's other largest moves are N by 0.33 Å. The largest moments, in μB, are 0.42 on N.", "nearest_atoms_Å": ["Mg 0.00 0.00 0.00", "N -1.04 -1.05 -1.05", "N 1.05 1.04 -1.05", "N 1.05 -1.05 1.04", "N -1.08 1.08 1.08"]}, "Bader_charges_and_volumes_in_HSE06": "Mg +1.66 e and 3.9 Å³", "elastic_dipole_eV": {"HSE06": [25.0, 25.0, 25.0, -1.7, 1.7, 1.7], "DD-r²SCAN": [25.4, 25.4, 25.4, -1.7, 1.7, 1.7], "HSEsol": [25.1, 25.1, 25.1, -1.8, 1.8, 1.8]}, "relaxation_volume_Å3": {"HSE06": 9.9, "DD-r²SCAN": 9.9, "HSEsol": 9.7}, "slopes_of_the_formation_energy": {"meV_per_%_of_biaxial_strain": {"(0 0 1), (0 1 0), (1 0 0)": {"HSE06": -390, "DD-r²SCAN": -398, "HSEsol": -387}}, "meV_per_%_of_strain_under_uniaxial_stress": {"[1 1 0], [0 1 -1], [1 0 1]": {"HSE06": -214, "DD-r²SCAN": -218, "HSEsol": -214}, "[1 -1 0], [1 0 -1], [0 1 1]": {"HSE06": -180, "DD-r²SCAN": -184, "HSEsol": -179}}}}, {"charge": -1, "net_spin_μB": 0, "structure_in_HSE06": {"point_group_within_0.04_Å": "-43m", "in_words": "One Mg has 4 N at 1.82 Å, and lies on a site of B, which in the perfect crystal has 4 neighbours at a mean 1.56 Å.", "nearest_atoms_Å": ["Mg 0.00 0.00 0.00", "N -1.05 -1.05 -1.05", "N 1.05 1.05 -1.05", "N 1.05 -1.05 1.05", "N -1.05 1.05 1.05"]}, "Bader_charges_and_volumes_in_HSE06": "Mg +1.66 e and 3.8 Å³", "elastic_dipole_eV": {"HSE06": [25.6, 25.6, 25.6, 0.0, 0.0, 0.0], "DD-r²SCAN": [25.9, 25.9, 25.9, 0.0, 0.0, 0.0], "r²SCAN": [25.0, 25.0, 25.0, 0.0, 0.0, 0.0], "HSEsol": [25.6, 25.6, 25.6, 0.0, 0.0, 0.0]}, "relaxation_volume_Å3": {"HSE06": 10.1, "DD-r²SCAN": 10.1, "r²SCAN": 10.3, "HSEsol": 9.9}, "relaxation_volume_with_the_Fermi_level_at_the_conduction_band_Å3": {"HSE06": 9.6, "DD-r²SCAN": 9.5, "r²SCAN": 9.7, "HSEsol": 9.4}, "slopes_of_the_formation_energy": {"meV_per_%_of_biaxial_strain": {"(0 0 1), (0 1 0), (1 0 0)": {"HSE06": -399, "DD-r²SCAN": -406, "r²SCAN": -394, "HSEsol": -396}}, "meV_per_%_of_strain_under_uniaxial_stress": {"[1 1 0], [1 -1 0], [1 0 -1], [0 1 1], [0 1 -1], [1 0 1]": {"HSE06": -201, "DD-r²SCAN": -205, "r²SCAN": -198, "HSEsol": -200}}}}], "levels": [{"transition": "(+1/0)", "notes": ["In HSE06 and HSEsol it lies outside the gap."], "above_the_valence_band_eV": {"HSE06": -0.01, "DD-r²SCAN": 0.29, "HSEsol": -0.02}, "growth_of_its_distance_from_the_valence_band_meV_per_GPa": {"HSE06": 0, "DD-r²SCAN": 0, "HSEsol": 0}, "growth_of_its_distance_from_the_conduction_band_meV_per_GPa": {"HSE06": 4, "DD-r²SCAN": 4, "HSEsol": 4}}, {"transition": "(0/-1)", "above_the_valence_band_eV": {"HSE06": 0.59, "DD-r²SCAN": 0.92, "HSEsol": 0.57}, "growth_of_its_distance_from_the_valence_band_meV_per_GPa": {"HSE06": 1, "DD-r²SCAN": 1, "HSEsol": 1}, "growth_of_its_distance_from_the_conduction_band_meV_per_GPa": {"HSE06": 2, "DD-r²SCAN": 3, "HSEsol": 2}}], "agreement_of_the_methods": "Each of the defect's volumes and slopes has 3 to 4 methods. Of the 15 that aren't close to zero, they agree on every sign, and their range is a median 3% of the largest size.", "series_in_HSE06": {"hydrostatic_pressure": {"volume_change_%": [-1.5, 0.0, 1.5], "pressure_GPa": [6.24, 0.0, -5.89], "band_gap_eV": [5.824, 5.805, 5.784], "charge_+1": {"change_in_formation_energy_meV": [379, 0, -372], "the_same_at_the_conduction_band_meV": [399, 0, -393], "mean_distance_from_Mg_to_its_4_nearest_N_Å": [1.83, 1.839, 1.849]}, "charge_0": {"change_in_formation_energy_meV": [379, 0, -372], "mean_distance_from_Mg_to_its_4_nearest_N_Å": [1.819, 1.828, 1.838]}, "charge_-1": {"change_in_formation_energy_meV": [388, 0, -381], "mean_distance_from_Mg_to_its_4_nearest_N_Å": [1.808, 1.817, 1.826]}, "(+1/0)_above_the_valence_band_eV": [-0.01, -0.009, -0.009], "notes": ["At -1.5%, 0 and +1.5%, (+1/0) lies in the valence band, so the charge +1 isn't stable in the gap there, though the supercell holds it."], "(0/-1)_above_the_valence_band_eV": [0.597, 0.588, 0.58]}, "biaxial_strain_on_(0 0 1)_unless_another_is_named": {"strain_%": [-2.0, -1.0, 0.0, 1.0, 2.0], "stress_GPa": [-20.32, -9.8, 0.0, 9.12, 17.6], "volume_change_per_unit_strain": 1.56, "band_gap_eV": [5.566, 5.687, 5.805, 5.522, 5.257], "rise_of_the_valence_top_beyond_its_mean_slope_meV": [110, 52, 0, 95, 186], "what_spin–orbit_coupling_would_add_to_that_rise_meV": [-1, -1, 0, -8, -7], "charge_+1": {"plane": ["(0 0 1)", "(0 0 1)", null, "(1 0 0)", "(1 0 0)"], "change_in_formation_energy_meV": [796, 412, 0, -331, -680], "the_same_at_the_conduction_band_meV": [557, 295, 0, -614, -1228], "mean_distance_from_Mg_to_its_4_nearest_N_Å": [1.819, 1.829, 1.839, 1.849, 1.859]}, "charge_0": {"change_in_formation_energy_meV": [744, 382, 0, -398, -810], "mean_distance_from_Mg_to_its_4_nearest_N_Å": [1.809, 1.818, 1.828, 1.838, 1.848]}, "charge_-1": {"change_in_formation_energy_meV": [683, 346, 0, -496, -991], "mean_distance_from_Mg_to_its_4_nearest_N_Å": [1.798, 1.808, 1.817, 1.827, 1.837]}, "(+1/0)_above_the_valence_band_eV": [-0.061, -0.04, -0.009, -0.076, -0.139], "notes": ["At -2%, -1%, 0, +1% and +2%, (+1/0) lies in the valence band, so the charge +1 isn't stable in the gap there, though the supercell holds it."], "(0/-1)_above_the_valence_band_eV": [0.527, 0.553, 0.588, 0.49, 0.407]}, "uniaxial_stress_along_[1 1 0]_unless_another_is_named": {"strain_%": [-1.0, 0.0, 1.0], "stress_GPa": [-9.84, 0.0, 9.25], "volume_change_per_unit_strain": 0.79, "band_gap_eV": [5.718, 5.805, 5.655], "rise_of_the_valence_top_beyond_its_mean_slope_meV": [53, 0, 47], "what_spin–orbit_coupling_would_add_to_that_rise_meV": [-7, 0, -7], "charge_+1": {"direction": ["[1 1 0]", null, "[0 1 1]"], "change_in_formation_energy_meV": [230, 0, -188], "the_same_at_the_conduction_band_meV": [144, 0, -338], "mean_distance_from_Mg_to_its_4_nearest_N_Å": [1.834, 1.839, 1.844]}, "charge_0": {"direction": ["[1 -1 0]", null, "[1 1 0]"], "change_in_formation_energy_meV": [170, 0, -217], "mean_distance_from_Mg_to_its_4_nearest_N_Å": [1.823, 1.828, 1.833]}, "charge_-1": {"change_in_formation_energy_meV": [145, 0, -252], "mean_distance_from_Mg_to_its_4_nearest_N_Å": [1.812, 1.817, 1.822]}, "(+1/0)_above_the_valence_band_eV": [-0.07, -0.009, -0.038], "notes": ["At -1%, 0 and +1%, (+1/0) lies in the valence band, so the charge +1 isn't stable in the gap there, though the supercell holds it."], "(0/-1)_above_the_valence_band_eV": [0.564, 0.588, 0.553]}}, "run_times": ["HSE06 relaxation and search for lower states of the perfect supercell, in the DFT code (256 atoms): 29 s on one H200.", "HSE06 relaxation and search for lower states, in the DFT code, 3 runs (256 atoms): 2,059 to 11,628 s each on 8 vCPUs (AMD EPYC 9755, Intel Xeon).", "HSE06 relaxations and searches for lower states under strain of the perfect supercell, in the DFT code (256 atoms): 44 s on one H100.", "HSE06 relaxations and searches for lower states under strain of the perfect supercell, in the DFT code, 5 runs (256 atoms): 42 to 103 s each on one H200.", "HSE06 relaxations and searches for lower states under strain, in the DFT code, 3 runs (256 atoms): 19,091 to 34,488 s each on 8 vCPUs (Intel Xeon).", "DD-r²SCAN relaxation and search for lower states of the perfect supercell, in the DFT code (256 atoms): 29 s on one H200.", "DD-r²SCAN relaxation and search for lower states, in the DFT code, 3 runs (256 atoms): 34 to 47 s each on one H100.", "r²SCAN relaxation and search for lower states of the perfect supercell, in the DFT code (256 atoms): 100 s on 8 vCPUs (AMD EPYC).", "r²SCAN relaxation and search for lower states, in the DFT code, 3 runs (256 atoms): 180 to 784 s each on 8 vCPUs (AMD EPYC 9755).", "HSEsol relaxation and search for lower states of the perfect supercell, in the DFT code (256 atoms): 33 s on one H100.", "HSEsol relaxation and search for lower states, in the DFT code, 3 runs (256 atoms): 39 to 48 s each on one H100."]}